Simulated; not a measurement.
{"material": "Immm Sr₂PdO₃(101) on P-42₁m BaTe₃(100)", "family": "junctions of semiconductors and insulators", "design": {"substrate": "BaTe3", "film": "Sr2PdO3", "fit": 1}, "method": "One abrupt interface between two stoichiometric slabs in vacuum, at 0 K, with the film strained to the substrate. Indices are on the axes of each space group's standard setting. Each crystal was relaxed beforehand in r²SCAN+rVV10 in VASP. The learned potential PET-MAD ranked its faces and endings, and with D3 chose the arrangement, and but for magnetic metals and some other magnets set the film's thinning and inner displacements and each slab's far face, which DFT holds as they are. r²SCAN+rVV10 in our DFT code (PAW, 480 eV, dipole correction) relaxed up to 6 Å on each side of the interface, and the same atoms of each slab alone, for up to three pairs of endings. The values are those of the pair with the highest work of separation less the cost of its two cuts, which is the potential's less what the bare slabs gain in DFT. Band edges are those of the unstrained bulk crystals in HSE06, plus any spin–orbit shift from r²SCAN in VASP, lined up by the atoms' potentials in each slab's middle, and followed to the interface along any field there.", "check_against_measurements": {"summary": "The valence offsets were compared with published measurements on 103 pairs, whatever face was measured, and the conduction offsets on 40, many of them derived from measured gaps. They were 0.91 and 0.93 eV off (root mean square). Half of the valence offsets were within 0.38 eV, but 19 missed by over 1 eV, and the worst by 3.9 eV. Sorted afterwards, those with a face that is said to be made neutral by a partly filled plane, or with a warning of a field, did no better than predicting no change, and those with a gap of over 6 eV were about 1.2 eV off. The work and the dipole are unchecked. About a fifth of the library was added after this comparison: most of its magnets, ordered alloys and semimetals, every crystal of over 24 atoms, and those with Pr, Nd or a noble gas.", "properties": {"valence offset": {"bar": "missed, with a mean error in a change of 0.92 eV, against a bar of 0.35 and 1.76 for predicting no change", "least_change_taken_as_resolved": "0.95 eV"}, "conduction offset": {"bar": "missed, with a mean error in a change of 0.70 eV, against a bar of 0.35 and 1.42 for predicting no change", "least_change_taken_as_resolved": "0.95 eV"}}}, "known_limit": "Our DFT code often warns that a k-mesh, which is shifted off Γ, lacks the crystal's symmetry. For 107 bulk crystals with that warning, the HSE06 gaps were within 0.1 eV of VASP's. Its effect on the slabs is untested.", "warnings": ["Nothing tests how far the two crystals would react in time, or whether this interface could be grown. Other faces, endings or oxygen contents can give very different values."], "caution": "Some of these results are doubtful; see the notes after them.", "substrate": {"formula": "BaTe3", "space_group": "P-42_1m", "lattice_lengths_A": [7.971, 7.971, 4.426], "face": "(100)", "cells_in_the_ending": 1, "outer_planes_before_relaxing": "Te, BaTe at 1.6 Å", "on_the_relaxed_bare_face": "each element's outermost atom lies at a depth of 0.0 Å for Te and 2.0 Å for Ba", "hse06_gap_eV": 1.38, "r2scan_rvv10_gap_without_spin_orbit_coupling_eV": 1.07, "spin_orbit_coupling_included": true, "bare_ionisation_energy_eV": 5.68, "bare_electron_affinity_eV": 4.29}, "film": {"formula": "Sr2PdO3", "space_group": "Immm", "lattice_lengths_A": [3.518, 3.992, 12.779], "face": "(101)", "cells_in_the_ending": 1, "outer_planes_before_relaxing": "Sr, O at 0.7 Å, PdO at 1.2 Å, O at 1.7 Å", "on_the_relaxed_bare_face": "each element's outermost atom lies at a depth of 0.0 Å for Sr, 0.6 Å for O and 0.8 Å for Pd", "note": "The lattice lengths are the unstrained crystal's, and the bare levels the strained film's.", "hse06_gap_eV": 2.03, "r2scan_rvv10_gap_without_spin_orbit_coupling_eV": 0.57, "spin_orbit_coupling_included": true, "bare_ionisation_energy_eV": 3.23, "bare_electron_affinity_eV": 1.2}, "fit": "4 cells of Sr₂PdO₃(101) on 3 of BaTe₃(100), with [010] along [010], in 105.8 Å² and 240 atoms; the film is strained by +0.2% and −0.2% in the plane and +0.2% along its normal", "values": {"valence_offset_eV": 0.25, "conduction_offset_eV": 0.9, "work_of_separation_J_per_m2": 0.36, "shortest_distance_across_A": 3.18, "interface_dipole_eV": -2.2, "alignment": "staggered (type II), with the lower conduction edge in BaTe₃ and the higher valence edge in Sr₂PdO₃"}, "standard_errors": {"valence_offset_eV": 0.2, "conduction_offset_eV": 0.2, "interface_dipole_eV": 0.2}, "definitions": {"valence_offset_eV": "The film's valence edge less the substrate's.", "conduction_offset_eV": "The film's conduction edge less the substrate's.", "work_of_separation_J_per_m2": "The energy to part the interface into two relaxed slabs, with the film still strained.", "shortest_distance_across_A": "The shortest distance between an atom of the substrate and one of the film.", "interface_dipole_eV": "How far joining raises the film's levels against the substrate's, from where a common vacuum level puts them.", "standard_errors": "Rough allowances for tied endings, a field in a slab, charge in r²SCAN's bands or a semimetal's gap on the k-mesh. They aren't statistical, and leave out the method's own error."}, "search": ["the learned potential PET-MAD, with D3's dispersion, relaxed 32 placings, and has a work of separation of 0.50 J/m² for this one", "BaTe₃ ends, before relaxing and in one cell of its face, in Te, BaTe at 1.6 Å", "Sr₂PdO₃ ends, before relaxing and in one cell of its face, in Sr, O at 0.7 Å, PdO at 1.2 Å, O at 1.7 Å"], "other_endings": [], "bonding": "shortest distance across 3.18 Å (O–Te, the film's atom first); contacts within 1.17 times their covalent radii and 0.7 Å of both atoms' shortest: Sr–Te 3.8 per nm² at 3.28–3.55 Å", "structure": {"cell_A": [[0.0, 7.971, 0.0], [-13.279, 0.0, 0.0], [0.0, 0.0, 61.44]], "symbols": "Te Ba Te Te Te Ba Te Te Te Ba Te Te Te Ba Te Te Te Ba Te Te Te Ba Te Te Te Ba Te Te Te Ba Te Te Te Ba Te Te Te Ba Te Te Te Ba Te Te Te Ba Te Te Te Ba Te Te Te Ba Te Te Te Ba Te Te Te Ba Te Te Te Ba Te Te Te Ba Te Te Sr O Pd O O Sr Sr O Pd O O Sr Sr O Pd O O Sr Sr O Pd O O Sr Sr O Pd O O Sr Sr O Pd O O Sr Sr O Pd O O Sr Sr O Pd O O Sr Sr O Pd O O Sr Sr O Pd O O Sr Sr O Pd O O Sr Sr O Pd O O Sr Sr O Pd O O Sr Sr O Pd O O Sr Sr O Pd O O Sr Sr O Pd O O Sr Sr O Pd O O Sr Sr O Pd O O Sr Sr O Pd O O Sr Sr O Pd O O Sr Sr O Pd O O Sr Sr O Pd O O Sr Sr O Pd O O Sr Sr O Pd O O Sr Sr O Pd O O Sr Sr O Pd O O Sr Sr O Pd O O Sr Sr O Pd O O Sr", "substrate_atoms": 72, "positions_from_the_learned_potential_A": [[-6.67, 1.98, 6.53], [-8.85, 3.97, 8.53], [-4.92, 0.34, 7.97], [-6.6, 6.57, 9.59], [-6.63, 2.36, 10.65], [-8.85, 0.0, 12.2], [-8.32, 3.99, 12.2], [-6.66, 5.59, 13.8], [-6.62, 1.6, 14.59], [-8.85, 3.99, 16.19], [-4.96, 0.0, 16.19], [-6.62, 6.37, 17.79], [-6.66, 2.38, 18.57], [-8.85, 0.0, 20.18], [-8.32, 3.99, 20.18], [-6.66, 5.59, 21.78], [-6.62, 1.6, 22.56], [-8.85, 3.99, 24.16], [-4.96, 0.0, 24.16], [-6.63, 6.31, 25.72], [-6.6, 2.6, 26.82], [-8.83, 0.07, 27.73], [-8.18, 4.32, 28.42], [-6.72, 6.23, 29.9], [-2.25, 1.98, 6.53], [-4.42, 3.97, 8.53], [-0.5, 0.34, 7.97], [-2.17, 6.57, 9.59], [-2.2, 2.36, 10.65], [-4.43, 0.0, 12.2], [-3.89, 3.99, 12.2], [-2.23, 5.59, 13.8], [-2.2, 1.6, 14.59], [-4.43, 3.99, 16.19], [-0.54, 0.0, 16.19], [-2.2, 6.37, 17.79], [-2.23, 2.38, 18.57], [-4.43, 0.0, 20.18], [-3.89, 3.99, 20.18], [-2.23, 5.59, 21.78], [-2.2, 1.6, 22.56], [-4.43, 3.99, 24.16], [-0.54, 0.0, 24.16], [-2.17, 6.26, 25.72], [-2.24, 2.64, 27.02], [-4.4, 7.83, 27.78], [-3.88, 4.32, 28.68], [-2.19, 6.07, 30.07], [-11.1, 1.98, 6.53], [-13.28, 3.97, 8.53], [-9.35, 0.34, 7.97], [-11.03, 6.57, 9.59], [-11.06, 2.36, 10.65], [0.0, 0.0, 12.2], [-12.74, 3.99, 12.2], [-11.08, 5.59, 13.8], [-11.05, 1.6, 14.59], [0.0, 3.99, 16.19], [-9.39, 0.0, 16.19], [-11.05, 6.37, 17.79], [-11.08, 2.38, 18.57], [0.0, 0.0, 20.18], [-12.74, 3.99, 20.18], [-11.08, 5.59, 21.78], [-11.05, 1.6, 22.56], [0.0, 3.99, 24.16], [-9.39, 0.0, 24.16], [-11.05, 6.32, 25.73], [-11.17, 2.66, 26.92], [-0.05, 7.94, 27.79], [-12.75, 4.38, 28.66], [-10.99, 6.34, 29.78], [-8.21, 4.6, 54.91], [-10.48, 4.6, 54.3], [-12.47, 4.6, 54.01], [-12.66, 2.61, 53.8], [-7.91, 2.61, 53.56], [-10.32, 2.61, 52.77], [-7.23, 4.6, 51.65], [-9.61, 4.61, 51.06], [-11.59, 4.6, 50.56], [-11.61, 2.61, 50.42], [-6.94, 2.6, 50.0], [-9.31, 2.62, 49.32], [-12.94, 2.61, 48.32], [-8.7, 4.62, 47.71], [-10.68, 4.61, 47.18], [-10.64, 2.62, 47.05], [-12.65, 4.59, 46.61], [-8.38, 2.62, 45.92], [-12.01, 2.61, 44.92], [-7.76, 4.62, 44.31], [-9.74, 4.61, 43.78], [-9.7, 2.62, 43.65], [-11.71, 4.59, 43.21], [-7.44, 2.62, 42.53], [-11.07, 2.61, 41.53], [-0.19, 2.63, 40.91], [-8.81, 4.61, 40.38], [-8.76, 2.62, 40.25], [-10.77, 4.59, 39.81], [-13.14, 4.61, 39.13], [-10.14, 2.61, 38.13], [-12.53, 2.61, 37.5], [-7.89, 4.6, 37.01], [-7.78, 2.61, 36.83], [-9.85, 4.6, 36.49], [-12.2, 4.61, 35.78], [-9.13, 2.59, 34.65], [-11.56, 2.56, 33.9], [-6.98, 0.61, 33.43], [-6.75, 2.61, 33.52], [-8.98, 4.6, 33.25], [-11.23, 4.58, 32.51], [-1.57, 6.6, 54.91], [-3.84, 6.6, 54.3], [-5.83, 6.6, 54.01], [-6.02, 4.6, 53.8], [-1.27, 4.6, 53.56], [-3.69, 4.6, 52.77], [-0.59, 6.59, 51.65], [-2.97, 6.6, 51.06], [-4.95, 6.59, 50.56], [-4.97, 4.6, 50.42], [-0.3, 4.59, 50.0], [-2.67, 4.61, 49.32], [-6.31, 4.6, 48.32], [-2.06, 6.62, 47.71], [-4.04, 6.6, 47.18], [-4.0, 4.61, 47.05], [-6.01, 6.59, 46.61], [-1.74, 4.61, 45.92], [-5.37, 4.6, 44.92], [-1.12, 6.62, 44.31], [-3.1, 6.6, 43.78], [-3.06, 4.61, 43.65], [-5.07, 6.59, 43.21], [-0.8, 4.61, 42.53], [-4.43, 4.6, 41.53], [-6.83, 4.62, 40.91], [-2.17, 6.6, 40.38], [-2.12, 4.61, 40.25], [-4.13, 6.59, 39.81], [-6.5, 6.61, 39.13], [-3.5, 4.6, 38.13], [-5.89, 4.6, 37.49], [-1.26, 6.6, 37.01], [-1.15, 4.61, 36.91], [-3.22, 6.6, 36.5], [-5.57, 6.59, 35.8], [-2.49, 4.59, 34.69], [-4.91, 4.59, 33.91], [-0.35, 2.6, 33.45], [-0.15, 4.59, 33.68], [-2.34, 6.61, 33.3], [-4.58, 6.58, 32.52], [-8.21, 0.62, 54.91], [-10.48, 0.62, 54.3], [-12.47, 0.62, 54.01], [-12.66, 6.6, 53.8], [-7.91, 6.6, 53.56], [-10.32, 6.6, 52.77], [-7.23, 0.61, 51.65], [-9.61, 0.62, 51.06], [-11.59, 0.62, 50.56], [-11.61, 6.59, 50.42], [-6.94, 6.59, 50.0], [-9.31, 6.61, 49.32], [-12.94, 6.6, 48.32], [-8.7, 0.64, 47.71], [-10.68, 0.62, 47.18], [-10.64, 6.6, 47.05], [-12.65, 0.61, 46.61], [-8.38, 6.61, 45.92], [-12.01, 6.6, 44.92], [-7.76, 0.64, 44.31], [-9.74, 0.62, 43.78], [-9.7, 6.6, 43.65], [-11.71, 0.61, 43.21], [-7.44, 6.61, 42.53], [-11.07, 6.6, 41.53], [-0.19, 6.62, 40.91], [-8.81, 0.62, 40.38], [-8.76, 6.6, 40.25], [-10.77, 0.61, 39.81], [-13.14, 0.63, 39.13], [-10.14, 6.6, 38.13], [-12.53, 6.6, 37.5], [-7.89, 0.63, 37.01], [-7.79, 6.6, 36.95], [-9.85, 0.62, 36.48], [-12.2, 0.62, 35.76], [-9.13, 6.59, 34.7], [-11.57, 6.58, 33.96], [-6.99, 4.61, 33.47], [-6.8, 6.6, 33.73], [-8.97, 0.59, 33.19], [-11.24, 0.54, 32.48], [-1.57, 2.61, 54.91], [-3.84, 2.61, 54.3], [-5.83, 2.61, 54.01], [-6.02, 0.62, 53.8], [-1.27, 0.62, 53.56], [-3.69, 0.62, 52.77], [-0.59, 2.61, 51.65], [-2.97, 2.61, 51.06], [-4.95, 2.61, 50.56], [-4.97, 0.61, 50.42], [-0.3, 0.61, 50.0], [-2.67, 0.63, 49.32], [-6.31, 0.62, 48.32], [-2.06, 2.63, 47.71], [-4.04, 2.62, 47.18], [-4.0, 0.62, 47.05], [-6.01, 2.6, 46.61], [-1.74, 0.63, 45.92], [-5.37, 0.62, 44.92], [-1.12, 2.63, 44.31], [-3.1, 2.62, 43.78], [-3.06, 0.62, 43.65], [-5.07, 2.6, 43.21], [-0.8, 0.63, 42.53], [-4.43, 0.62, 41.53], [-6.83, 0.64, 40.91], [-2.17, 2.62, 40.38], [-2.12, 0.62, 40.25], [-4.13, 2.6, 39.81], [-6.5, 2.62, 39.13], [-3.5, 0.62, 38.13], [-5.89, 0.63, 37.48], [-1.26, 2.61, 37.02], [-1.15, 0.62, 36.88], [-3.22, 2.61, 36.48], [-5.56, 2.61, 35.7], [-2.5, 0.65, 34.68], [-4.91, 0.66, 33.85], [-0.36, 6.58, 33.5], [-0.14, 0.61, 33.63], [-2.34, 2.62, 33.19], [-4.55, 2.69, 32.4]], "relaxed_positions_A": [[-6.67, 1.98, 6.53], [-8.85, 3.97, 8.53], [-4.92, 0.34, 7.97], [-6.6, 6.57, 9.59], [-6.63, 2.36, 10.65], [-8.85, 0.0, 12.2], [-8.32, 3.99, 12.2], [-6.66, 5.59, 13.8], [-6.62, 1.6, 14.59], [-8.85, 3.99, 16.19], [-4.96, 0.0, 16.19], [-6.62, 6.37, 17.79], [-6.66, 2.38, 18.57], [-8.85, 0.0, 20.18], [-8.32, 3.99, 20.18], [-6.66, 5.59, 21.78], [-6.62, 1.6, 22.56], [-8.85, 3.99, 24.16], [-4.96, 0.0, 24.16], [-6.63, 6.34, 25.72], [-6.62, 2.6, 26.76], [-8.82, 0.09, 27.78], [-8.19, 4.34, 28.39], [-6.73, 6.22, 29.89], [-2.25, 1.98, 6.53], [-4.42, 3.97, 8.53], [-0.5, 0.34, 7.97], [-2.17, 6.57, 9.59], [-2.2, 2.36, 10.65], [-4.43, 0.0, 12.2], [-3.89, 3.99, 12.2], [-2.23, 5.59, 13.8], [-2.2, 1.6, 14.59], [-4.43, 3.99, 16.19], [-0.54, 0.0, 16.19], [-2.2, 6.37, 17.79], [-2.23, 2.38, 18.57], [-4.43, 0.0, 20.18], [-3.89, 3.99, 20.18], [-2.23, 5.59, 21.78], [-2.2, 1.6, 22.56], [-4.43, 3.99, 24.16], [-0.54, 0.0, 24.16], [-2.2, 6.33, 25.72], [-2.25, 2.63, 26.85], [-4.4, 7.91, 27.84], [-3.85, 4.35, 28.51], [-2.18, 5.96, 30.1], [-11.1, 1.98, 6.53], [-13.28, 3.97, 8.53], [-9.35, 0.34, 7.97], [-11.03, 6.57, 9.59], [-11.06, 2.36, 10.65], [0.0, 0.0, 12.2], [-12.74, 3.99, 12.2], [-11.08, 5.59, 13.8], [-11.05, 1.6, 14.59], [0.0, 3.99, 16.19], [-9.39, 0.0, 16.19], [-11.05, 6.37, 17.79], [-11.08, 2.38, 18.57], [0.0, 0.0, 20.18], [-12.74, 3.99, 20.18], [-11.08, 5.59, 21.78], [-11.05, 1.6, 22.56], [0.0, 3.99, 24.16], [-9.39, 0.0, 24.16], [-11.06, 6.36, 25.72], [-11.14, 2.65, 26.84], [-0.06, 8.0, 27.84], [-12.77, 4.38, 28.51], [-11.02, 6.29, 29.75], [-8.21, 4.59, 54.9], [-10.47, 4.59, 54.29], [-12.46, 4.59, 54.0], [-12.66, 2.6, 53.79], [-7.9, 2.6, 53.55], [-10.32, 2.6, 52.76], [-7.22, 4.58, 51.64], [-9.6, 4.59, 51.05], [-11.58, 4.59, 50.55], [-11.6, 2.59, 50.41], [-6.93, 2.59, 49.99], [-9.3, 2.61, 49.31], [-12.94, 2.6, 48.31], [-8.69, 4.61, 47.7], [-10.67, 4.6, 47.17], [-10.63, 2.6, 47.04], [-12.64, 4.58, 46.6], [-8.37, 2.61, 45.91], [-12.0, 2.6, 44.91], [-7.76, 4.61, 44.3], [-9.74, 4.6, 43.77], [-9.69, 2.6, 43.64], [-11.7, 4.58, 43.2], [-7.43, 2.61, 42.52], [-11.07, 2.6, 41.51], [-0.18, 2.62, 40.9], [-8.8, 4.6, 40.37], [-8.76, 2.6, 40.24], [-10.77, 4.58, 39.8], [-13.14, 4.6, 39.12], [-10.13, 2.6, 38.12], [-12.52, 2.6, 37.49], [-7.89, 4.59, 36.99], [-7.79, 2.6, 36.85], [-9.85, 4.59, 36.47], [-12.19, 4.59, 35.78], [-9.12, 2.58, 34.65], [-11.55, 2.55, 33.89], [-6.96, 0.6, 33.38], [-6.79, 2.59, 33.62], [-8.97, 4.58, 33.22], [-11.22, 4.57, 32.53], [-1.57, 6.58, 54.9], [-3.83, 6.58, 54.29], [-5.82, 6.58, 54.0], [-6.02, 4.59, 53.79], [-1.26, 4.59, 53.55], [-3.68, 4.59, 52.76], [-0.58, 6.58, 51.64], [-2.96, 6.59, 51.05], [-4.94, 6.58, 50.55], [-4.96, 4.59, 50.41], [-0.29, 4.58, 49.99], [-2.66, 4.6, 49.31], [-6.3, 4.59, 48.31], [-2.05, 6.6, 47.7], [-4.03, 6.59, 47.17], [-3.99, 4.6, 47.04], [-6.0, 6.57, 46.6], [-1.73, 4.6, 45.91], [-5.36, 4.59, 44.91], [-1.12, 6.6, 44.3], [-3.1, 6.59, 43.77], [-3.05, 4.6, 43.64], [-5.06, 6.57, 43.2], [-0.79, 4.6, 42.52], [-4.43, 4.59, 41.51], [-6.82, 4.61, 40.9], [-2.16, 6.59, 40.37], [-2.12, 4.6, 40.24], [-4.13, 6.57, 39.8], [-6.5, 6.59, 39.12], [-3.49, 4.59, 38.12], [-5.88, 4.59, 37.48], [-1.25, 6.59, 36.99], [-1.16, 4.6, 36.88], [-3.21, 6.59, 36.46], [-5.56, 6.58, 35.79], [-2.48, 4.58, 34.67], [-4.9, 4.57, 33.9], [-0.33, 2.59, 33.41], [-0.16, 4.58, 33.69], [-2.32, 6.6, 33.21], [-4.58, 6.55, 32.52], [-8.21, 0.61, 54.9], [-10.47, 0.6, 54.29], [-12.46, 0.6, 54.0], [-12.66, 6.58, 53.79], [-7.9, 6.58, 53.55], [-10.32, 6.58, 52.76], [-7.22, 0.6, 51.64], [-9.6, 0.61, 51.05], [-11.58, 0.6, 50.55], [-11.6, 6.58, 50.41], [-6.93, 6.57, 49.99], [-9.3, 6.59, 49.31], [-12.94, 6.58, 48.31], [-8.69, 0.63, 47.7], [-10.67, 0.61, 47.17], [-10.63, 6.59, 47.04], [-12.64, 0.59, 46.6], [-8.37, 6.59, 45.91], [-12.0, 6.58, 44.91], [-7.76, 0.63, 44.3], [-9.74, 0.61, 43.77], [-9.69, 6.59, 43.64], [-11.7, 0.59, 43.2], [-7.43, 6.59, 42.52], [-11.07, 6.58, 41.51], [-0.18, 6.6, 40.9], [-8.8, 0.61, 40.37], [-8.76, 6.59, 40.24], [-10.77, 0.59, 39.8], [-13.14, 0.62, 39.12], [-10.13, 6.58, 38.12], [-12.52, 6.59, 37.49], [-7.88, 0.61, 36.99], [-7.8, 6.59, 36.89], [-9.85, 0.61, 36.46], [-12.2, 0.61, 35.77], [-9.12, 6.58, 34.67], [-11.55, 6.57, 33.93], [-6.98, 4.59, 33.44], [-6.8, 6.59, 33.7], [-8.97, 0.59, 33.15], [-11.23, 0.55, 32.5], [-1.57, 2.6, 54.9], [-3.83, 2.6, 54.29], [-5.82, 2.6, 54.0], [-6.02, 0.61, 53.79], [-1.26, 0.61, 53.55], [-3.68, 0.6, 52.76], [-0.58, 2.59, 51.64], [-2.96, 2.6, 51.05], [-4.94, 2.59, 50.55], [-4.96, 0.6, 50.41], [-0.29, 0.59, 49.99], [-2.66, 0.62, 49.31], [-6.3, 0.61, 48.31], [-2.05, 2.62, 47.7], [-4.03, 2.6, 47.17], [-3.99, 0.61, 47.04], [-6.0, 2.59, 46.6], [-1.73, 0.62, 45.91], [-5.36, 0.61, 44.91], [-1.12, 2.62, 44.3], [-3.1, 2.6, 43.77], [-3.05, 0.61, 43.64], [-5.06, 2.59, 43.2], [-0.79, 0.62, 42.52], [-4.43, 0.61, 41.51], [-6.82, 0.63, 40.9], [-2.16, 2.6, 40.37], [-2.12, 0.61, 40.24], [-4.13, 2.59, 39.8], [-6.5, 2.61, 39.12], [-3.49, 0.61, 38.12], [-5.88, 0.61, 37.47], [-1.25, 2.6, 36.99], [-1.16, 0.61, 36.86], [-3.21, 2.6, 36.46], [-5.56, 2.6, 35.74], [-2.49, 0.63, 34.65], [-4.9, 0.64, 33.82], [-0.33, 6.57, 33.44], [-0.17, 0.6, 33.66], [-2.34, 2.61, 33.16], [-4.57, 2.65, 32.44]], "largest_force_eV_per_A": 0.053}, "notes_on_the_results": {"warnings": ["Alone, the slab of Sr₂PdO₃ carries a field, by which its bare levels were moved 0.20 eV.", "In r²SCAN's narrower gaps the two crystals' bands overlap, so charge that passes between them may make the offsets too small.", "In the joined cell, through much of the slab of BaTe₃, some distances between neighbours have changed by about 0.3 Å beyond any strain, so it may no longer have the structure that is named."]}, "run_times": ["structure search with the learned potential PET-MAD and D3 (240 atoms): 499 s on 16 vCPUs (AMD EPYC).", "r²SCAN+rVV10 potentials and edges of a bulk crystal in our DFT code, 2 runs (6 to 8 atoms): 5 to 6 s each on 16 vCPUs (AMD EPYC).", "HSE06 band edges of a bulk crystal in our DFT code, 2 runs (6 to 8 atoms): 12 to 32 s each on 16 vCPUs (AMD EPYC, Intel Xeon).", "r²SCAN+rVV10 relaxation of a slab in our DFT code, 3 runs (72 to 240 atoms): 90 to 1,874 s each on 16 vCPUs (AMD EPYC, Intel Xeon).", "r²SCAN+rVV10 single point of a slab in our DFT code (240 atoms): 725 s on 60 vCPUs (Intel Xeon).", "r²SCAN+rVV10 single point of a slab in our DFT code, 2 runs (72 to 168 atoms): 120 to 259 s each on 16 vCPUs (AMD EPYC)."]}